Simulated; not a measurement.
{"formula": "Cs2NaGdI6", "space_group": "Fm-3m", "property": "refractive index and optical absorption", "method": {"name": "r²SCAN+rVV10 by independent particles, moved to HSE06's gap, without excitons, local fields, phonons or spin–orbit coupling", "program": "dft", "known_error": "We have no test on magnets, and in our tests on 54 other crystals with direct gaps over 1.2 eV, it missed the refractive index measured below the gap by 3% on average."}, "notes": ["In a magnet one shift for all transitions is crude, and those within an ion's own shell, which colour many such crystals, are missing. If p, d or f levels of I form a band edge, spin–orbit coupling mixes them, which can brighten a weak or forbidden transition, though not one that parity forbids. r²SCAN+rVV10 misplaces the f levels of Gd, so the transitions from or to them are unreliable.", "Spin–orbit coupling, which is left out, narrows the band gap by an estimated 0.35 eV, and may move the onsets by as much.", "The onsets share the error of HSE06's gap. In our tests on 150 semiconductors to which it gave 1 to 4 eV, HSE06 missed the measured gap by 0.3 eV on average, and was up to about 1 eV too narrow in ionic ones.", "The remaining notes are on the crystal's structure and ground state.", "The gap of a halide in r²SCAN+rVV10 is typically 25 to 35% too narrow, by our tests.", "With spin–orbit coupling a gap in r²SCAN+rVV10 is usually too narrow, so it needn't be nearer the real one than the gap without.", "r²SCAN+rVV10 can choose the wrong magnetic order, or give one to a crystal that really has none."], "caution": "The crystal's structure or ground state is in some doubt; see the notes after the results.", "structure": {"cell": {"a": 12.152}, "sites": [["Cs", "8c", 0.25, 0.25, 0.25], ["Na", "4a", 0, 0, 0], ["Gd", "4b", 0.5, 0.5, 0.5], ["I", "24e", 0.2517, 0, 0]], "relaxed_in": "r²SCAN+rVV10", "starting_structure": "a guess, made by putting other elements into another crystal's structure, and relaxing or resizing it with learned potentials"}, "values": {"refractive_index_at_long_wavelengths": 1.84, "electronic_permittivity": 3.39, "refractive_index_at_589_nm": 1.89, "abbe_number": 25, "onset_of_direct_absorption_at_1_per_μm_eV": 4.02, "onset_above_band_gap_eV": 0.07, "onset_of_direct_absorption_at_10_per_μm_eV": 5.0, "direct_absorption_at_589_nm_per_μm": 0, "efficiency_of_an_ideal_solar_cell_0.5_μm_thick_by_direct_absorption_percent": 0.0}, "ground_state": {"method": "r²SCAN+rVV10", "program": "dft", "energy_above_hull_meV_per_atom": 11, "magnetic_order": "ferromagnetic", "kind_of_order_is_decided_in_this_method": false}, "notes_on_the_results": {"notes": ["Every transition is moved up by 1.29 eV, which makes the least direct gap 3.95 eV, as in HSE06. That is also its band gap.", "The transition across r²SCAN+rVV10's least direct gap, at Γ, is forbidden or nearly so: its Kane energy 2|p|²/m is under 0.01 eV. The first transition at that point whose mean Kane energy is 1 eV or more lies 0.93 eV higher.", "Up to 11 eV, the mean ε₂, smoothed by 0.1 eV, has 5 peaks, of which the lowest in energy and the most prominent are 2.6 at 5.2 eV, 3.1 at 6.1 eV, 6.0 at 8.8 eV and 3.7 at 10.5 eV.", "The remaining notes are on the crystal's structure and ground state.", "The magnetic order is undecided, since the lowest states are too close to rank with confidence. The spins lie 8.6 Å or more apart and hardly couple, so they would be paramagnetic at all but the lowest temperatures."]}, "run_times": {"this_property": ["HSE06 single point with band energies (10 atoms, 16 k-points, bands at 2 k-points, spin-polarised): 18 s on 16 vCPUs (AMD EPYC).", "r²SCAN+rVV10 single point with independent-particle optics (10 atoms, 108 k-points, 163 bands, k·p interpolation between the k-points, spin-polarised): 1.7 min on 4 vCPUs (Intel Xeon).", "r²SCAN+rVV10 single point with independent-particle optics (10 atoms, 108 k-points, 1 k-point for the optics, 41 empty bands, spin-polarised): 98 s on 4 vCPUs (Intel Xeon).", "Together these used 18 vCPU-minutes."]}}